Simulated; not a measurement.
{"film": "amorphous In–Zn oxide (In:Zn = 5:1)", "defect": "an added N₂ molecule", "series": "N₂ molecules in amorphous In–Zn oxide (In:Zn = 5:1), from site to site", "method": "Plane-wave PAW DFT in our DFT code, at the one k-point (¼, ¼, ¼) and at the film's own fixed lattice. r²SCAN found the structures, with the middle of a smooth cutoff at 330 eV in the searches and then at 540 eV. HSE06, DD-PBE0 and HISS are single points at those structures, at 510 eV. DD-PBE0 has 1/ε∞ = 0.244 of exact exchange, by the film's calculated ε∞, and HISS is a double range-separated hybrid. An even number of electrons was relaxed without spin, and then tested for a lower magnetic state in r²SCAN, but not in the hybrids. \"HSE06, relaxed\" is no single point, but has each structure converged again in HSE06. At each charge DFT relaxed starting structures about the site. Where a first round of those gave a form of the wanted sort, with an even number of electrons, a learned potential proposed more. The lowest form of that sort was taken, which needn't be the lowest in the cell. Where hops were searched, it then settled, step by step, into any lower minimum that it reaches with its charge kept, either over less than 0.2 eV or, if that minimum is no hop away, by a way no higher than its lowest hop. The film wasn't annealed about it. Only whole, neutral N₂ was searched. The first starts lay within about 3.5 Å of the chosen O, and were followed wherever they relaxed to. No dispersion correction was added, which would lower a molecule's energy in the film. Its turning and rattling are treated as harmonic vibrations, which is crude in a wide void. A hop moves the defect by over 1.5 Å, or changes which anions are bonded to each other. It keeps its charge all the way, and in r²SCAN has a barrier back of at least 0.15 eV. Ways on which the charge leaves for a band weren't aimed at, and don't count. A hop may only cross the void that it's in, and leaving that can take several times as much, so the lowest doesn't show how mobile it is. It starts beside its cell's widest void, so the barriers to leaving that are probably higher than those between narrower places. A hop's barrier is r²SCAN's highest saddle over the start, with no zero-point energy or correction for images. Where it has several, those within 0.1 eV of that one were tested too, and some lower ones, as where its prefactor is large. Its rate adds the waiting time over any of them that lengthens the wait by a quarter or more in some method. An untested one may still be the slowest. A rate is along that one way, and counts no time in any minimum but the start. A hop's end may fall further. A single hop may be undone, so these aren't the activation energies of diffusion. Climbing-image nudged elastic bands (NEBs) ran towards the likeliest neighbouring minima. A saddle was sought at each hump, and any that converged was relaxed down both sides, until saddles, or NEBs with no hump, joined the two ends, or a few rounds had run. The lowest hops found are given, with each sort of end in turn. Rates are from harmonic transition-state theory with quantum modes and no thermal expansion, times Skodje and Truhlar's tunnelling factor for a parabolic barrier. A prefactor is one saddle's rate divided by exp(−barrier/kT), so it includes the zero-point energy, which the barrier leaves out. Every method's rate has r²SCAN's prefactor, in which any other mode within 15 cm⁻¹ of zero counts as 15. The modes are the whole cell's, at the lower cutoff. Structures and charges are r²SCAN's. A way that was still unjoined after a few rounds of NEBs was dropped, unless those put it under every joined hop, in which case more were run. In, Ga and Zn count as bonded to O, F or N within 2.65, 2.35 and 2.5 Å, and to Cl within 0.35 more. Two anions are bonded within 2.1 Å, or 2.3 with Cl. A metal's count of O leaves out an added O₂. Its bond to O is broken or made if it passes that length by 0.15 Å on both sides.", "film's_making": "The film is modelled by 7 cubic, periodic and stoichiometric cells of 174 atoms, with no surface and no hydrogen of their own. A learned potential cooled each from a melt, at 30 K/ps from 1,900 to 700 K, at no pressure. Most compositions were cooled more slowly, but those like this one then tend to crystallise. 1 more of this film's cells was dropped for beginning to crystallise. r²SCAN relaxed the cells to zero pressure, though a cube keeps a shear stress of about 1 GPa, and aged them: it put a vacancy (neutral, and +2) or a proton at each O, or a hydride beside each metal atom, relaxed, undid that and relaxed again, and kept any form that was over 0.04 eV lower with no O–O or metal–metal bond. A wider search can still find lower ones. A sputtered or ALD film isn't made so, and its structure may differ.", "known_errors": "At 14 sites of seven such defects in two compositions, r²SCAN's search was repeated with about twice the starts and paths. Two, of F and Cl in an O's place, found lower starts and hadn't ended. Of the others' 14 lowest barriers, eight stayed within 0.05 eV, and six fell, by 3 to 23%, so a lower hop is often missed. Converged again in cells four times as large, in r²SCAN at the lower cutoff, 13 barriers moved by 0.06 eV (root mean square; 4% of their mean), and one of them by about 20%. Another, which moves 26 atoms, didn't converge there. At the same structures, 94 r²SCAN barriers, none of them O₂'s, differed in VASP by 0.05 eV (root mean square; 4% of their mean), and the oxide ion's by 9%. Against the RPA at the same structures, 131 barriers of F, Cl, N₂ and the oxide ion differed by 8% in r²SCAN, 4% in HSE06, 5% in DD-PBE0 and 14% in HISS (root mean squares, over their mean of 1.3 eV). These defects' prefactors weren't tested, and nor was the harmonic approximation.", "lab_check": "We know of no measured barrier or rate that is surely this defect's, so these values are unchecked.", "cell": {"atoms": "In60 Zn12 O102", "side_Å": 13.24, "film's_density_g/cm³": 6.63}, "site": "cell 6, site 87, an O that was chosen beside its cell's widest void", "charges": [{"charge": "0", "start": {"it_is": "an N₂ molecule", "bonds": ["N–N at 1.096 Å"], "its_anions": [{"atom": "N", "its_metals_(and_how_many_O_each_has)": "none", "Bader_charge_e": -0.06}, {"atom": "N", "its_metals_(and_how_many_O_each_has)": "In at 2.56 Å (5 O)", "Bader_charge_e": -0.07}]}, "search": "12 relaxations at neighbouring places, 15 NEBs and 6 saddles, some of which may be the same", "hops": [{"hop": "N₂ moves to another place", "its_move_Å": 4.63, "saddles_on_the_way": 1, "film's_change": {"furthest_move": "N by 5.03 Å", "move_over_0.5_Å": "2 N, 2 O and 1 In", "bonds_broken": "3 In–O and 1 Zn–O", "bonds_made": "3 In–O"}, "saddle": {"its_unstable_mode_moves_most": "O", "bonds": ["N–N at 1.105 Å"], "its_anions": [{"atom": "N", "its_metals_(and_how_many_O_each_has)": "Zn at 2.21 Å (4 O)", "Bader_charge_e": -0.09}, {"atom": "N", "its_metals_(and_how_many_O_each_has)": "In at 2.52 Å (5 O), In at 2.55 Å (5 O)", "Bader_charge_e": -0.13}], "moving_O's_metals": "In at 2.02 Å (4 O), In at 2.24 Å (5 O), In at 2.26 Å (6 O)", "atoms_within_3.5_Å_of_the_moving_O_xyz": "O 0.00 0.00 0.00; In -1.82 0.40 0.78; In 0.84 -1.09 1.76; In 0.44 1.23 -1.84; N 1.80 -1.15 -0.77; N 2.39 -0.47 -0.13; O -0.88 -0.22 2.55; O -1.63 1.78 -1.71; O -2.69 -1.34 0.17; In -1.14 -2.80 -0.35; O 0.65 3.09 -0.64; O 0.82 -0.23 -3.20; O 0.02 -3.01 1.46", "imaginary_wavenumber_cm⁻¹": 72}, "end": {"it_is": "an N₂ molecule", "bonds": ["N–N at 1.103 Å"], "its_anions": [{"atom": "N", "its_metals_(and_how_many_O_each_has)": "In at 2.27 Å (5 O)", "Bader_charge_e": -0.18}, {"atom": "N", "its_metals_(and_how_many_O_each_has)": "Zn at 2.36 Å (4 O)", "Bader_charge_e": -0.02}]}, "end_over_the_start_eV": {"r²SCAN": 1.75, "HSE06": 1.64, "DD-PBE0": 1.65, "HISS": 1.44, "HSE06, relaxed": 1.62}, "barrier_eV": {"r²SCAN": 3.08, "HSE06": 3.14, "DD-PBE0": 3.14, "HISS": 3.28, "HSE06, relaxed": 3.12}, "barrier's_range_across_methods": {"eV": 0.2, "percent_of_their_mean": 6}, "zero-point_change_eV": 0.0, "rates": {"100 °C": {"prefactor_THz": 5.9, "log10_of_the_rate_per_second": {"r²SCAN": -28.9, "HSE06": -29.6, "DD-PBE0": -29.6, "HISS": -31.5, "HSE06, relaxed": -29.4}, "range_in_decades": 2.7}, "250 °C": {"prefactor_THz": 5.8, "log10_of_the_rate_per_second": {"r²SCAN": -16.9, "HSE06": -17.5, "DD-PBE0": -17.4, "HISS": -18.8, "HSE06, relaxed": -17.3}, "range_in_decades": 1.9}, "400 °C": {"prefactor_THz": 5.7, "log10_of_the_rate_per_second": {"r²SCAN": -10.3, "HSE06": -10.7, "DD-PBE0": -10.7, "HISS": -11.8, "HSE06, relaxed": -10.6}, "range_in_decades": 1.5}}}], "barriers_of_the_other_hops_that_were_found,_in_r²SCAN_at_the_lower_cutoff_eV": [3.56, 3.96, 4.06]}], "note_on_the_runs": "A run of rough relaxations has up to four, with the time of all and the steps of the longest.", "run_times": ["rough r²SCAN relaxations of a search, in our DFT code, 3 runs (176 atoms): 636 to 1,402 s each on 4 vCPUs (AMD EPYC, AMD EPYC 9755).", "rough r²SCAN bands, with their saddles and descents, in our DFT code, 15 runs (176 atoms): 245 to 10,564 s each on 4 vCPUs (AMD EPYC, AMD EPYC 9755, Intel Xeon).", "r²SCAN saddle search and single point, in our DFT code (176 atoms): 409 s on 8 vCPUs (Intel Xeon).", "single points in HSE06, DD-PBE0, HISS, with the search for lower states, in our DFT code, 2 runs (176 atoms): 44 to 49 s each on one H100.", "HSE06 saddle search and single point, in our DFT code (176 atoms): 34 s on one H100.", "r²SCAN relaxation and single point, in our DFT code (176 atoms): 374 s on 8 vCPUs (Intel Xeon).", "HSE06 relaxation and single point, in our DFT code (176 atoms): 24 s on one H100.", "the whole cell's rough r²SCAN force constants, by finite differences, in our DFT code, 2 runs (176 atoms): 217 to 220 s each on one H100."]}